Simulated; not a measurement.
{"series": "Paramagnetic pairs with Si on a site of Hf in hafnon, HfSiO₄, at the charge -1", "what_changes": "its partner (a small v is a vacancy)", "about": "These values are gathered from the members' own records, and the series may have further members that aren't given here. A pair of members is compared in the methods that have both. The methods disagree on it if two put it in opposite orders, each by more than any stated margin, and it's otherwise too close to tell if one is within that margin. Signs are counted likewise. A percentage is null where the mean size is within the margin. Agreement between methods doesn't show that they're right.", "quantities": [{"quantity": "the principal hyperfine coupling of ¹⁷⁷Hf, for the shell and along the axis where it's largest in HSE06, in MHz", "methods_and_checks": ["These are calculated by DFT in VASP, in HSE06, a dielectric-dependent PBE0, r²SCAN and PBEsol, all at HSE06's static structure, with no spin–orbit coupling. Even in the hybrids, a small isotropic part can be off by tens of per cent or more for that reason, as each record's tests on radicals show. Each cell has one k-point. For the same spin density a coupling goes as 1/S. Against measured couplings, HSE06's median error in size was 7% for nuclei other than transition-metal guests' own, which passed our check, and 39% for those, which missed it: d³ and d⁵ ions were too small, and the d⁷ and d⁸ ions of Co, Ni and Cu too large."], "members": [{"member": "Si_Hf, S = 1/2", "note": "never the lowest charge", "HSE06": 1.52, "DD-PBE0": 1.47, "r²SCAN": 1.55, "PBEsol": 2.27}, {"member": "Ti_Hf, S = 1/2", "note": "the PAW file's error in its metal's a is large", "HSE06": 12.9, "DD-PBE0": 12.7, "r²SCAN": 13.8, "PBEsol": 17.5}, {"member": "v_Hf, S = 1/2", "HSE06": -12.8, "DD-PBE0": -12.8, "r²SCAN": -12.7, "PBEsol": -10.8}, {"member": "v_O, S = 1/2", "HSE06": 3.64, "DD-PBE0": 3.65, "r²SCAN": 3.98, "PBEsol": 4.67}], "agreement": {"margin": 1.0, "all methods": {"on_each_member's_sign": {"agree": 4, "disagree": 0}, "on_each_pair's_order": {"agree": 6, "disagree": 0}}, "DD-PBE0 against HSE06": {"on_each_member's_sign": {"agree": 4, "disagree": 0}, "on_each_pair's_order": {"agree": 6, "disagree": 0}, "mean_difference": -0.06, "mean_absolute_difference_as_percent_of_the_mean_size": 0.8, "mean_absolute_difference_in_changes_between_members_as_percent_of_their_mean_size": 0.9}, "r²SCAN against HSE06": {"on_each_member's_sign": {"agree": 4, "disagree": 0}, "on_each_pair's_order": {"agree": 6, "disagree": 0}, "mean_difference": 0.343, "mean_absolute_difference_as_percent_of_the_mean_size": 4.4, "mean_absolute_difference_in_changes_between_members_as_percent_of_their_mean_size": 3.6}, "PBEsol against HSE06": {"on_each_member's_sign": {"agree": 4, "disagree": 0}, "on_each_pair's_order": {"agree": 6, "disagree": 0}, "mean_difference": 2.09, "mean_absolute_difference_as_percent_of_the_mean_size": 27.2, "mean_absolute_difference_in_changes_between_members_as_percent_of_their_mean_size": 15.8}}}, {"quantity": "the principal hyperfine coupling of ¹⁷O, for the shell and along the axis where it's largest in HSE06, in MHz", "methods_and_checks": ["These are calculated by DFT in VASP, in HSE06, a dielectric-dependent PBE0, r²SCAN and PBEsol, all at HSE06's static structure, with no spin–orbit coupling. Even in the hybrids, a small isotropic part can be off by tens of per cent or more for that reason, as each record's tests on radicals show. Each cell has one k-point. For the same spin density a coupling goes as 1/S. Against measured couplings, HSE06's median error in size was 7% for nuclei other than transition-metal guests' own, which passed our check, and 39% for those, which missed it: d³ and d⁵ ions were too small, and the d⁷ and d⁸ ions of Co, Ni and Cu too large."], "members": [{"member": "Si_Hf, S = 1/2", "note": "never the lowest charge", "HSE06": -80.9, "DD-PBE0": -81.1, "r²SCAN": -86.3, "PBEsol": -80.8}, {"member": "Ti_Hf, S = 1/2", "note": "the PAW file's error in its metal's a is large", "HSE06": -14.4, "DD-PBE0": -14.3, "r²SCAN": -18.2, "PBEsol": -18.9}, {"member": "v_Hf, S = 1/2", "HSE06": -301.0, "DD-PBE0": -305.0, "r²SCAN": -321.0, "PBEsol": -193.0}, {"member": "v_O, S = 1/2", "HSE06": -107.0, "DD-PBE0": -107.0, "r²SCAN": -112.0, "PBEsol": -102.0}], "agreement": {"margin": 1.0, "all methods": {"on_each_member's_sign": {"agree": 4, "disagree": 0}, "on_each_pair's_order": {"agree": 6, "disagree": 0}}, "DD-PBE0 against HSE06": {"on_each_member's_sign": {"agree": 4, "disagree": 0}, "on_each_pair's_order": {"agree": 6, "disagree": 0}, "mean_difference": -1.02, "mean_absolute_difference_as_percent_of_the_mean_size": 0.9, "mean_absolute_difference_in_changes_between_members_as_percent_of_their_mean_size": 1.4}, "r²SCAN against HSE06": {"on_each_member's_sign": {"agree": 4, "disagree": 0}, "on_each_pair's_order": {"agree": 6, "disagree": 0}, "mean_difference": -8.55, "mean_absolute_difference_as_percent_of_the_mean_size": 6.8, "mean_absolute_difference_in_changes_between_members_as_percent_of_their_mean_size": 5.5}, "PBEsol against HSE06": {"on_each_member's_sign": {"agree": 4, "disagree": 0}, "on_each_pair's_order": {"agree": 6, "disagree": 0}, "mean_difference": 27.2, "mean_absolute_difference_as_percent_of_the_mean_size": 23.4, "mean_absolute_difference_in_changes_between_members_as_percent_of_their_mean_size": 38.6}}}, {"quantity": "the principal hyperfine coupling of ²⁹Si, for the shell and along the axis where it's largest in HSE06, in MHz", "methods_and_checks": ["These are calculated by DFT in VASP, in HSE06, a dielectric-dependent PBE0, r²SCAN and PBEsol, all at HSE06's static structure, with no spin–orbit coupling. Even in the hybrids, a small isotropic part can be off by tens of per cent or more for that reason, as each record's tests on radicals show. Each cell has one k-point. For the same spin density a coupling goes as 1/S. Against measured couplings, HSE06's median error in size was 7% for nuclei other than transition-metal guests' own, which passed our check, and 39% for those, which missed it: d³ and d⁵ ions were too small, and the d⁷ and d⁸ ions of Co, Ni and Cu too large."], "members": [{"member": "Si_Hf, S = 1/2", "note": "never the lowest charge", "HSE06": -1758.0, "DD-PBE0": -1766.0, "r²SCAN": -1754.0, "PBEsol": -1681.0}, {"member": "Ti_Hf, S = 1/2", "note": "the PAW file's error in its metal's a is large", "HSE06": -7.62, "DD-PBE0": -7.46, "r²SCAN": -9.38, "PBEsol": -11.4}, {"member": "v_Hf, S = 1/2", "HSE06": 34.2, "DD-PBE0": 34.2, "r²SCAN": 34.6, "PBEsol": 27.7}, {"member": "v_O, S = 1/2", "HSE06": -2505.0, "DD-PBE0": -2521.0, "r²SCAN": -2477.0, "PBEsol": -2357.0}], "agreement": {"margin": 1.0, "all methods": {"on_each_member's_sign": {"agree": 4, "disagree": 0}, "on_each_pair's_order": {"agree": 6, "disagree": 0}}, "DD-PBE0 against HSE06": {"on_each_member's_sign": {"agree": 4, "disagree": 0}, "on_each_pair's_order": {"agree": 6, "disagree": 0}, "mean_difference": -5.96, "mean_absolute_difference_as_percent_of_the_mean_size": 0.6, "mean_absolute_difference_in_changes_between_members_as_percent_of_their_mean_size": 0.6}, "r²SCAN against HSE06": {"on_each_member's_sign": {"agree": 4, "disagree": 0}, "on_each_pair's_order": {"agree": 6, "disagree": 0}, "mean_difference": 7.66, "mean_absolute_difference_as_percent_of_the_mean_size": 0.8, "mean_absolute_difference_in_changes_between_members_as_percent_of_their_mean_size": 1.0}, "PBEsol against HSE06": {"on_each_member's_sign": {"agree": 4, "disagree": 0}, "on_each_pair's_order": {"agree": 6, "disagree": 0}, "mean_difference": 53.7, "mean_absolute_difference_as_percent_of_the_mean_size": 5.5, "mean_absolute_difference_in_changes_between_members_as_percent_of_their_mean_size": 5.8}}}]}